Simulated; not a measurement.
{"property": "how strain changes a point defect's energies", "host": "α-Al2O3", "formula": "Al2O3", "defect": "an interstitial Au", "symbol": "Au_i", "method": "Plane-wave PAW DFT, in a supercell of 190 sites with one k-point away from Γ, Gaussian smearing of 0.01 eV and no symmetry, at 0 K and without vibrations, dispersion or spin–orbit coupling. Each charge starts from its own lowest site, structure and spin, which a search of many sites, rebonded shapes and random moves had found in r²SCAN and HSE06, without strain. HSE06 relaxed the atoms to 0.005 eV/Å without strain, and to 0.01 at each strain of the series. DD-r²SCAN and r²SCAN each moved the atoms again, without strain. Each method has its own lattice and elastic constants, and its cutoff's middle is 510 eV in HSE06, 570 eV in DD-r²SCAN and 570 eV in r²SCAN. DD-r²SCAN is a dielectric-dependent global hybrid on r²SCAN, whose 32.2% of exact exchange is the inverse of r²SCAN's optical permittivity. G₀W₀ gives only the slope of the host's gap, on r²SCAN's orbitals and lattice and among 4×4×4 k-points. Each relaxed cell was searched for lower electronic states. A strained one starts from the unstrained structure and magnetic order, so another form may come lower under strain. Dipoles come from the stress less the perfect supercell's, averaged over the defect's own symmetry. Charged formation energies have Kumagai and Oba's correction, with r²SCAN's static permittivity and its slope in the strain. Their dipoles take the band edge's own slope, in place of the program's estimated offset.", "known_error": "Against measurements, and as a share of their mean size, HSE06 missed the volumes of 12 dopants in Si, Ge, GaAs and diamond by 20% on average, the pressure shifts of 16 levels in Si, Ge, GaAs and InP by 19%, and the traceless dipoles of 6 defects in Si and diamond by 26%, with every clear sign right. Most of those levels' shifts are largely the band's own. No other host was checked, and so no oxide or nitride.", "definitions": "Strain and stress are positive in tension. The conventional cell's a lies along x and its b in the plane of x and y, and tensors are listed as xx, yy, zz, yz, xz and xy. The elastic dipole is minus the formation energy's slope in the strain, with the atoms' chemical potentials fixed. The relaxation volume is that energy's slope in the pressure, where 1 Å³ is 6.24 meV/GPa. It's the crystal's change of volume at a fixed number of sites. An atom's listed neighbours are only its nearest, and may leave out bonds that are over about a tenth longer. A charged defect's values depend on where its electrons go, and have the Fermi level tied to the valence band's top unless they name the conduction band. Where a strain splits either edge, dipoles and slopes take its mean, while the series takes the highest valence state and the lowest conduction one. Under biaxial strain the crystal is a film on the named plane with a free face, and under uniaxial stress a bar along the named direction with free sides, both by linear elasticity. Slopes are for the printed orientation under each equivalent plane or direction. The series takes at each sign the one that lowers the energy most, as if the defect could turn. Each charge is oriented and turned by itself, so the difference of two charges' printed slopes needn't be a level's. The values hold only for the printed form and its copies under the host's symmetry. Any form on an unlike site or along an unlike bond wasn't strained, though it can lie close in energy and have slopes of the other sign.", "notes": ["At the charge -1: The search had doubts of its own about this state, such as a rearranged host or a poor fit to a point charge.", "By the search it can also take the charge +2, +3 and +5, at which it wasn't strained."], "host_crystal": {"space_group": "R-3c", "a_b_c_Å": {"HSE06": [4.753, 4.753, 12.98], "DD-r²SCAN": [4.719, 4.719, 12.89], "r²SCAN": [4.759, 4.759, 12.996]}, "volume_per_atom_Å3": {"HSE06": 8.46, "DD-r²SCAN": 8.29, "r²SCAN": 8.5}, "bulk_modulus_GPa": {"HSE06": 258, "DD-r²SCAN": 277, "r²SCAN": 255}, "elastic_constants_in_HSE06_GPa": {"C11": 500, "C12": 166, "C13": 121, "C14": 21, "C24": -21, "C33": 503, "C44": 150, "C56": 21, "C66": 167}, "band_gap_eV": {"HSE06": 8.17, "DD-r²SCAN": 10.51, "r²SCAN": 7.15}, "gap_under_pressure_meV_per_GPa": {"HSE06": 51.3, "DD-r²SCAN": 50.2, "r²SCAN": 49.6, "G₀W₀": 56.8}, "dipole_to_add_per_unit_charge_for_the_conduction_band_in_HSE06_eV": [17.6, 17.6, 5.3, 0.0, 0.0, 0.0]}, "states": [{"charge": 1, "net_spin_μB": 0, "structure_in_HSE06": {"point_group_within_0.1_Å": "1", "in_words": "One Au has 3 O at 2.02 to 2.14 Å, and lies 0.71 Å from a site of Al, which in the perfect crystal has 6 neighbours at a mean 1.91 Å. One Al lies between the sites, with 6 O at 1.80 to 1.93 Å and 2 Al at 2.30 to 2.32 Å. The host's other largest moves are O by 0.46 Å, O by 0.41 Å, O by 0.40 Å and Al by 0.40 Å.", "nearest_atoms_Å": ["Au 0.01 1.42 0.48", "Al -0.01 -1.42 -0.48", "O -1.00 -0.46 0.67", "O 0.74 -0.19 -1.62", "O 1.50 -1.41 0.59", "O -1.54 -1.51 -1.54", "O 0.79 -2.76 -1.52", "O -0.72 -2.87 0.58", "O -0.96 3.19 0.63", "O 2.04 1.11 0.66", "Al 0.02 -1.44 -2.78", "Al -0.01 -1.48 1.84"]}, "Bader_charges_and_volumes_in_HSE06": "Au +0.47 e and 15.7 Å³; Al +2.57 e and 2.8 Å³; the perfect host's Al +2.59 e and 3.1 Å³; the perfect host's O -1.72 e and 12.0 Å³", "elastic_dipole_eV": {"HSE06": [30.3, 32.6, 51.8, 0.4, 0.5, -1.7], "DD-r²SCAN": [32.0, 34.5, 53.8, 0.5, 0.6, -1.8], "r²SCAN": [30.5, 33.0, 52.1, 0.4, 0.3, -1.9]}, "relaxation_volume_Å3": {"HSE06": 24.1, "DD-r²SCAN": 23.5, "r²SCAN": 24.5}, "relaxation_volume_with_the_Fermi_level_at_the_conduction_band_Å3": {"HSE06": 32.3, "DD-r²SCAN": 31.5, "r²SCAN": 32.4}, "slopes_of_the_formation_energy": {"meV_per_%_of_biaxial_strain": {"(0 0 1)": {"HSE06": -379, "DD-r²SCAN": -406, "r²SCAN": -389}}, "meV_per_%_of_strain_under_uniaxial_stress": {"[1 0 0]": {"HSE06": -117, "DD-r²SCAN": -126, "r²SCAN": -121}, "[0 1 0]": {"HSE06": -161, "DD-r²SCAN": -173, "r²SCAN": -167}, "[1 1 0]": {"HSE06": -120, "DD-r²SCAN": -131, "r²SCAN": -123}}}}, {"charge": -1, "net_spin_μB": 0, "structure_in_HSE06": {"point_group_within_0.1_Å": "1", "in_words": "One Au lies between the sites, with 5 O at 2.25 to 2.52 Å and 4 Al at 2.25 to 2.41 Å. One O lies between the sites, with 3 Al at 1.83 to 1.90 Å, 1 Al at 2.11 Å and 1 O at 2.14 Å. A site of O, which in the perfect crystal has 4 neighbours at a mean 1.91 Å, is empty, with 4 Al at 1.85 to 2.12 Å from its middle. The host's other largest moves are O by 0.54 Å, Al by 0.41 Å, O by 0.39 Å and O by 0.37 Å.", "nearest_atoms_Å": ["O -0.02 0.66 1.01", "Au -0.30 -0.68 -0.98", "Al -0.62 1.54 -0.48", "Al 1.74 0.09 1.34", "Al -0.49 1.30 2.74", "Al -0.70 -1.33 1.14", "Al 1.87 0.06 -1.48", "O 1.32 1.65 2.35", "O -1.65 0.08 -2.61", "O -1.58 -0.24 2.38", "O 1.27 -1.54 -2.41", "Al -0.64 -1.41 -3.25", "O -2.39 -1.30 0.07", "O 0.16 -2.96 -0.02"]}, "Bader_charges_and_volumes_in_HSE06": "Au -0.97 e and 18.1 Å³; O -1.69 e and 10.2 Å³", "elastic_dipole_eV": {"HSE06": [43.8, 45.4, 38.7, 6.2, -3.3, 6.0], "DD-r²SCAN": [46.1, 47.6, 41.5, 6.8, -3.6, 6.5], "r²SCAN": [44.6, 46.6, 37.4, 5.6, -3.1, 6.1]}, "relaxation_volume_Å3": {"HSE06": 26.4, "DD-r²SCAN": 26.0, "r²SCAN": 26.8}, "relaxation_volume_with_the_Fermi_level_at_the_conduction_band_Å3": {"HSE06": 18.2, "DD-r²SCAN": 18.0, "r²SCAN": 18.8}, "slopes_of_the_formation_energy": {"meV_per_%_of_biaxial_strain": {"(0 0 1)": {"HSE06": -705, "DD-r²SCAN": -737, "r²SCAN": -735}}, "meV_per_%_of_strain_under_uniaxial_stress": {"[1 0 0]": {"HSE06": -226, "DD-r²SCAN": -238, "r²SCAN": -236}, "[0 1 0]": {"HSE06": -185, "DD-r²SCAN": -193, "r²SCAN": -197}, "[1 1 0]": {"HSE06": -331, "DD-r²SCAN": -350, "r²SCAN": -345}}}}], "levels": [{"transition": "(+1/-1)", "above_the_valence_band_eV": {"HSE06": 5.77, "DD-r²SCAN": 7.09, "r²SCAN": 4.79}, "growth_of_its_distance_from_the_valence_band_meV_per_GPa": {"HSE06": 7, "DD-r²SCAN": 8, "r²SCAN": 7}, "growth_of_its_distance_from_the_conduction_band_meV_per_GPa": {"HSE06": 44, "DD-r²SCAN": 42, "r²SCAN": 42}}], "agreement_of_the_methods": "Each of the defect's volumes and slopes has 3 methods. Of the 14 that aren't close to zero, they agree on every sign, and their range is a median 5% of the largest size. They agree on the order of the charges' volumes.", "series_in_HSE06": {"hydrostatic_pressure": {"volume_change_%": [-1.5, 0.0, 1.5], "pressure_GPa": [3.99, 0.0, -3.74], "band_gap_eV": [8.369, 8.17, 7.973], "charge_+1": {"change_in_formation_energy_meV": [588, 0, -575], "the_same_at_the_conduction_band_meV": [787, 0, -772], "mean_distance_from_Au_to_its_3_nearest_O_Å": [2.065, 2.074, 2.084]}, "charge_-1": {"change_in_formation_energy_meV": [643, 0, -632], "mean_distance_from_Au_to_its_5_nearest_O_Å": [2.367, 2.378, 2.389]}, "(+1/-1)_above_the_valence_band_eV": [5.793, 5.766, 5.737]}, "biaxial_strain_on_(0 0 1)": {"strain_%": [-2.0, -1.0, 0.0, 1.0, 2.0], "stress_GPa": [-13.01, -6.29, 0.0, 5.88, 11.37], "volume_change_per_unit_strain": 1.52, "band_gap_eV": [8.594, 8.408, 8.17, 7.843, 7.519], "rise_of_the_valence_top_beyond_its_mean_slope_meV": [222, 88, 0, -2, -6], "charge_+1": {"change_in_formation_energy_meV": [1034, 480, 0, -370, -719], "the_same_at_the_conduction_band_meV": [1458, 718, 0, -697, -1370], "mean_distance_from_Au_to_its_3_nearest_O_Å": [2.048, 2.061, 2.074, 2.088, 2.102]}, "charge_-1": {"change_in_formation_energy_meV": [1155, 607, 0, -716, -1467], "mean_distance_from_Au_to_its_5_nearest_O_Å": [2.345, 2.36, 2.378, 2.399, 2.422]}, "(+1/-1)_above_the_valence_band_eV": [5.826, 5.829, 5.766, 5.593, 5.392]}, "uniaxial_stress_along_[1 0 0]_unless_another_is_named": {"strain_%": [-1.0, 0.0, 1.0], "stress_GPa": [-4.3, 0.0, 4.23], "volume_change_per_unit_strain": 0.53, "band_gap_eV": [8.242, 8.17, 8.053], "rise_of_the_valence_top_beyond_its_mean_slope_meV": [40, 0, 0], "charge_+1": {"direction": ["[1 0 0]", null, "[0 1 0]"], "change_in_formation_energy_meV": [158, 0, -163], "the_same_at_the_conduction_band_meV": [231, 0, -280], "mean_distance_from_Au_to_its_3_nearest_O_Å": [2.071, 2.074, 2.08]}, "charge_-1": {"direction": ["[0 1 0]", null, "[1 1 0]"], "change_in_formation_energy_meV": [142, 0, -341], "mean_distance_from_Au_to_its_5_nearest_O_Å": [2.372, 2.378, 2.385]}, "(+1/-1)_above_the_valence_band_eV": [5.758, 5.766, 5.677]}}, "run_times": ["HSE06 relaxation and search for lower states of the perfect supercell, in the DFT code (190 atoms): 35 s on one H200.", "HSE06 relaxation and search for lower states, in the DFT code, 2 runs (191 atoms): 26 to 33 s each on one H100.", "HSE06 relaxations and searches for lower states under strain of the perfect supercell, in the DFT code (190 atoms): 43 s on one H100.", "HSE06 relaxations and searches for lower states under strain of the perfect supercell, in the DFT code, 4 runs (190 atoms): 38 to 74 s each on one H200.", "HSE06 relaxations and searches for lower states under strain, in the DFT code, 2 runs (191 atoms): 185 to 211 s each on one H100.", "DD-r²SCAN relaxation and search for lower states of the perfect supercell, in the DFT code (190 atoms): 36 s on one H200.", "DD-r²SCAN relaxation and search for lower states, in the DFT code, 2 runs (191 atoms): 37 to 40 s each on one H100.", "r²SCAN relaxation and search for lower states of the perfect supercell, in the DFT code (190 atoms): 118 s on 8 vCPUs (AMD EPYC).", "r²SCAN relaxation and search for lower states, in the DFT code, 2 runs (191 atoms): 173 to 578 s each on 8 vCPUs (AMD EPYC 9755, Intel Xeon)."]}